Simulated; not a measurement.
{"property": "how strain changes a point defect's energies", "host": "rock-salt MgO", "formula": "MgO", "defect": "N on a site of O paired with Na on a site of Mg", "symbol": "N_O–Na_Mg", "method": "Plane-wave PAW DFT, in a supercell of 160 sites with one k-point away from Γ, Gaussian smearing of 0.01 eV and no symmetry, at 0 K and without vibrations, dispersion or spin–orbit coupling. Each charge starts from its own lowest site, structure and spin, which a search of many sites, rebonded shapes and random moves had found in r²SCAN and HSE06, without strain and with an older build. HSE06 relaxed the atoms to 0.005 eV/Å without strain, and to 0.01 at each strain of the series. DD-r²SCAN and r²SCAN each moved the atoms again, without strain. Each method has its own lattice and elastic constants, and its cutoff's middle is 510 eV in HSE06, 570 eV in DD-r²SCAN and 570 eV in r²SCAN. DD-r²SCAN is a dielectric-dependent global hybrid on r²SCAN, whose 33.3% of exact exchange is the inverse of r²SCAN's optical permittivity. G₀W₀ gives only the slope of the host's gap, on r²SCAN's orbitals and lattice and among 6×6×6 k-points. Each relaxed cell was searched for lower electronic states, with an open shell's net spin held. A strained one starts from the unstrained structure and magnetic order, so another form may come lower under strain. Dipoles come from the stress less the perfect supercell's, averaged over the defect's own symmetry. Charged formation energies have Kumagai and Oba's correction, with r²SCAN's static permittivity and its slope in the strain. Their dipoles take the band edge's own slope, in place of the program's estimated offset.", "known_error": "Against measurements, and as a share of their mean size, HSE06 missed the volumes of 12 dopants in Si, Ge, GaAs and diamond by 20% on average, the pressure shifts of 16 levels in Si, Ge, GaAs and InP by 19%, and the traceless dipoles of 6 defects in Si and diamond by 26%, with every clear sign right. Most of those levels' shifts are largely the band's own. No other host was checked, and so no oxide or nitride.", "definitions": "Strain and stress are positive in tension. The conventional cell's a lies along x and its b in the plane of x and y, and tensors are listed as xx, yy, zz, yz, xz and xy. The elastic dipole is minus the formation energy's slope in the strain, with the atoms' chemical potentials fixed. The relaxation volume is that energy's slope in the pressure, where 1 Å³ is 6.24 meV/GPa. It's the crystal's change of volume at a fixed number of sites. An atom's listed neighbours are only its nearest, and may leave out bonds that are over about a tenth longer. A charged defect's values depend on where its electrons go, and have the Fermi level tied to the valence band's top unless they name the conduction band. Where a strain splits either edge, dipoles and slopes take its mean, while the series takes the highest valence state and the lowest conduction one. Under biaxial strain the crystal is a film on the named plane with a free face, and under uniaxial stress a bar along the named direction with free sides, both by linear elasticity. Slopes are for the printed orientation under each equivalent plane or direction. The series takes at each sign the one that lowers the energy most, as if the defect could turn. Each charge is oriented and turned by itself, so the difference of two charges' printed slopes needn't be a level's.", "notes": ["By the search it can also take the charge -2 and +4, at which it wasn't strained.", "All the methods share a supercell and k-point that needn't have the host's symmetry. Where an unpaired electron has nearly equal orbitals to choose from, that can pick one or turn the dipole."], "host_crystal": {"space_group": "Fm-3m", "a_b_c_Å": {"HSE06": [4.202, 4.202, 4.202], "DD-r²SCAN": [4.166, 4.166, 4.166], "r²SCAN": [4.204, 4.204, 4.204]}, "volume_per_atom_Å3": {"HSE06": 9.27, "DD-r²SCAN": 9.04, "r²SCAN": 9.29}, "bulk_modulus_GPa": {"HSE06": 167, "DD-r²SCAN": 181, "r²SCAN": 167}, "elastic_constants_in_HSE06_GPa": {"C11": 306, "C12": 97, "C44": 155}, "band_gap_eV": {"HSE06": 6.55, "DD-r²SCAN": 8.94, "r²SCAN": 5.69}, "gap_under_pressure_meV_per_GPa": {"HSE06": 64.5, "DD-r²SCAN": 64.7, "r²SCAN": 61.2, "G₀W₀": 73.0}, "dipole_to_add_per_unit_charge_for_the_conduction_band_in_HSE06_eV": [10.8, 10.8, 10.8, 0.0, 0.0, 0.0]}, "states": [{"charge": 3, "net_spin_μB": 1, "structure_in_HSE06": {"point_group_within_0.04_Å": "1", "in_words": "One Na has 5 O at 2.13 to 2.26 Å, 1 N at 2.31 Å and 5 Mg at 2.85 to 2.94 Å, and lies on a site of Mg, which in the perfect crystal has 6 neighbours at a mean 2.10 Å. One N lies between the sites, with 2 O at 1.35 to 1.36 Å, 1 Mg at 1.96 Å, 1 Mg at 2.20 Å and 1 Na at 2.31 Å. One Mg has 3 O at 1.87 to 1.89 Å, 1 N at 1.96 Å, 1 O at 2.19 Å and 3 Mg at 2.59 to 2.61 Å, and lies 0.69 Å from a site of Mg, which in the perfect crystal has 6 neighbours at a mean 2.10 Å. A site of O, which in the perfect crystal has 6 neighbours at a mean 2.10 Å, is empty, with 1 Na at 2.17 Å, 4 Mg at 2.28 to 2.34 Å and 1 Mg at 2.56 Å from its middle. The host's other largest moves are O by 0.56 Å. The largest moments, in μB, are 0.49 on N, 0.18 on O and 0.16 on O.", "nearest_atoms_Å": ["Na -1.56 -0.11 1.04", "Mg 0.96 -0.53 -1.56", "N 0.00 0.75 -0.43", "O -1.04 0.20 -1.08", "O 0.47 1.84 -1.09", "O 0.61 -2.31 -1.13", "O 0.63 -0.12 -3.36", "O 2.76 -0.13 -1.14", "O -1.46 -0.11 3.17", "O -3.71 -0.10 0.91", "Mg 0.55 2.23 1.10", "O -1.44 -2.31 0.91", "O -1.50 2.15 0.94", "Mg 2.88 -0.11 0.94", "Mg 0.57 -0.12 3.27", "Mg 0.58 -2.45 0.95", "Mg 0.59 -2.33 -3.38", "Mg 2.80 -2.32 -1.14", "Mg 2.79 -0.10 -3.36", "Mg -3.59 -0.11 3.04"]}, "Bader_charges_and_volumes_in_HSE06": "Na +0.84 e and 6.7 Å³; N -0.03 e and 10.0 Å³; Mg +1.71 e and 4.3 Å³; the perfect host's Mg +1.74 e and 4.5 Å³; the perfect host's O -1.74 e and 14.1 Å³", "elastic_dipole_eV": {"HSE06": [23.5, 30.6, 25.7, 2.0, -3.4, -6.0], "DD-r²SCAN": [23.9, 31.4, 26.4, 2.2, -3.6, -6.3], "r²SCAN": [23.0, 29.9, 25.6, 1.9, -3.3, -5.8]}, "relaxation_volume_Å3": {"HSE06": 25.6, "DD-r²SCAN": 24.2, "r²SCAN": 25.1}, "relaxation_volume_with_the_Fermi_level_at_the_conduction_band_Å3": {"HSE06": 56.6, "DD-r²SCAN": 55.3, "r²SCAN": 54.6}, "slopes_of_the_formation_energy": {"meV_per_%_of_biaxial_strain": {"(0 0 1)": {"HSE06": -378, "DD-r²SCAN": -395, "r²SCAN": -372}, "(0 1 0)": {"HSE06": -297, "DD-r²SCAN": -315, "r²SCAN": -303}, "(1 0 0)": {"HSE06": -414, "DD-r²SCAN": -435, "r²SCAN": -414}}, "meV_per_%_of_strain_under_uniaxial_stress": {"[1 1 0]": {"HSE06": -118, "DD-r²SCAN": -118, "r²SCAN": -115}, "[1 -1 0]": {"HSE06": -242, "DD-r²SCAN": -252, "r²SCAN": -238}, "[1 0 -1], [0 1 -1]": {"HSE06": -177, "DD-r²SCAN": -183, "r²SCAN": -178}, "[0 1 1]": {"HSE06": -219, "DD-r²SCAN": -227, "r²SCAN": -216}, "[1 0 1]": {"HSE06": -106, "DD-r²SCAN": -110, "r²SCAN": -109}}}}, {"charge": 0, "net_spin_μB": 2, "structure_in_HSE06": {"point_group_within_0.04_Å": "mm2", "in_words": "One N has 5 Mg at 2.19 to 2.22 Å and 1 Na at 2.24 Å, and lies on a site of O, which in the perfect crystal has 6 neighbours at a mean 2.10 Å. One Na has 5 O at 2.15 to 2.21 Å, 1 N at 2.24 Å and 12 Mg at 2.90 to 3.09 Å, and lies on a site of Mg, which in the perfect crystal has 6 neighbours at a mean 2.10 Å. The largest moments, in μB, are 1.42 on N.", "nearest_atoms_Å": ["N 0.00 -1.12 0.00", "Na 0.00 1.12 0.00", "O 0.00 3.27 0.00", "Mg 0.00 -3.31 0.00", "Mg -0.04 -1.04 -2.21", "O 2.21 1.02 0.01", "O -2.21 1.02 -0.01", "O -0.01 1.03 -2.21", "Mg 2.21 -1.04 0.04", "Mg -2.21 -1.04 -0.04", "O 0.01 1.03 2.21", "Mg 0.04 -1.04 2.21", "Mg 0.00 3.13 -2.09", "Mg 2.09 3.13 0.00", "Mg -2.09 3.13 0.00", "Mg 0.00 3.13 2.09", "Mg 2.08 1.04 -2.08", "Mg -2.08 1.04 2.08", "Mg -2.10 1.05 -2.10", "Mg 2.10 1.05 2.10"]}, "Bader_charges_and_volumes_in_HSE06": "N -1.07 e and 14.6 Å³; Na +0.83 e and 6.2 Å³", "elastic_dipole_eV": {"HSE06": [8.9, 8.1, 8.9, 0.0, 3.4, 0.0], "DD-r²SCAN": [9.5, 8.5, 9.5, 0.0, 3.5, 0.0], "r²SCAN": [8.4, 7.6, 8.4, 0.0, 3.4, 0.0]}, "relaxation_volume_Å3": {"HSE06": 8.3, "DD-r²SCAN": 8.1, "r²SCAN": 7.8}, "slopes_of_the_formation_energy": {"meV_per_%_of_biaxial_strain": {"(0 0 1), (1 0 0)": {"HSE06": -113, "DD-r²SCAN": -123, "r²SCAN": -109}, "(0 1 0)": {"HSE06": -126, "DD-r²SCAN": -140, "r²SCAN": -121}}, "meV_per_%_of_strain_under_uniaxial_stress": {"[1 1 0], [1 -1 0], [0 1 1], [0 1 -1]": {"HSE06": -54, "DD-r²SCAN": -58, "r²SCAN": -52}, "[1 0 -1]": {"HSE06": -24, "DD-r²SCAN": -28, "r²SCAN": -22}, "[1 0 1]": {"HSE06": -96, "DD-r²SCAN": -103, "r²SCAN": -93}}}}, {"charge": -1, "net_spin_μB": 1, "structure_in_HSE06": {"point_group_within_0.04_Å": "4mm", "in_words": "One N has 5 Mg at 2.11 to 2.12 Å and 1 Na at 2.20 Å, and lies on a site of O, which in the perfect crystal has 6 neighbours at a mean 2.10 Å. One Na has 5 O at 2.18 to 2.22 Å, 1 N at 2.20 Å and 12 Mg at 2.92 to 3.00 Å, and lies on a site of Mg, which in the perfect crystal has 6 neighbours at a mean 2.10 Å. The largest moments, in μB, are 0.73 on N.", "nearest_atoms_Å": ["N 0.00 -1.10 0.00", "Na 0.00 1.10 0.00", "Mg 0.00 -3.21 0.00", "Mg 0.00 -1.02 -2.11", "Mg 2.11 -1.02 0.00", "Mg -2.11 -1.02 0.00", "Mg 0.00 -1.02 2.11", "O 0.00 3.29 0.00", "O 0.00 1.07 -2.22", "O 2.22 1.07 0.00", "O -2.22 1.07 0.00", "O 0.00 1.07 2.22", "Mg 0.00 3.15 -2.09", "Mg 2.09 3.15 0.00", "Mg -2.09 3.15 0.00", "Mg 0.00 3.15 2.09", "Mg 2.08 1.06 -2.08", "Mg -2.08 1.06 -2.08", "Mg 2.08 1.06 2.08", "Mg -2.08 1.06 2.08"]}, "Bader_charges_and_volumes_in_HSE06": "N -1.71 e and 15.5 Å³; Na +0.83 e and 6.2 Å³", "elastic_dipole_eV": {"HSE06": [9.1, 8.7, 9.1, 0.0, 0.0, 0.0], "DD-r²SCAN": [9.6, 8.9, 9.6, 0.0, 0.0, 0.0], "r²SCAN": [8.8, 8.2, 8.8, 0.0, 0.0, 0.0]}, "relaxation_volume_Å3": {"HSE06": 8.6, "DD-r²SCAN": 8.3, "r²SCAN": 8.3}, "relaxation_volume_with_the_Fermi_level_at_the_conduction_band_Å3": {"HSE06": -1.7, "DD-r²SCAN": -2.0, "r²SCAN": -1.5}, "slopes_of_the_formation_energy": {"meV_per_%_of_biaxial_strain": {"(0 0 1), (1 0 0)": {"HSE06": -119, "DD-r²SCAN": -128, "r²SCAN": -116}, "(0 1 0)": {"HSE06": -127, "DD-r²SCAN": -139, "r²SCAN": -126}}, "meV_per_%_of_strain_under_uniaxial_stress": {"[1 1 0], [1 -1 0], [0 1 1], [0 1 -1]": {"HSE06": -57, "DD-r²SCAN": -60, "r²SCAN": -55}, "[1 0 -1], [1 0 1]": {"HSE06": -60, "DD-r²SCAN": -65, "r²SCAN": -60}}}}], "levels": [{"transition": "(+3/0)", "notes": ["In r²SCAN it lies outside the gap."], "above_the_valence_band_eV": {"HSE06": 0.79, "DD-r²SCAN": 1.58, "r²SCAN": -0.18}, "growth_of_its_distance_from_the_valence_band_meV_per_GPa": {"HSE06": -36, "DD-r²SCAN": -33, "r²SCAN": -36}, "growth_of_its_distance_from_the_conduction_band_meV_per_GPa": {"HSE06": 100, "DD-r²SCAN": 98, "r²SCAN": 97}}, {"transition": "(0/-1)", "above_the_valence_band_eV": {"HSE06": 1.61, "DD-r²SCAN": 2.7, "r²SCAN": 0.95}, "growth_of_its_distance_from_the_valence_band_meV_per_GPa": {"HSE06": 2, "DD-r²SCAN": 1, "r²SCAN": 3}, "growth_of_its_distance_from_the_conduction_band_meV_per_GPa": {"HSE06": 63, "DD-r²SCAN": 63, "r²SCAN": 58}}], "agreement_of_the_methods": "Each of the defect's volumes and slopes has 3 methods. Of the 25 that aren't close to zero, they agree on every sign, and their range is a median 6% of the largest size. They agree on the order of the charges' volumes.", "series_in_HSE06": {"hydrostatic_pressure": {"volume_change_%": [-1.5, 0.0, 1.5], "pressure_GPa": [2.59, 0.0, -2.42], "band_gap_eV": [6.718, 6.554, 6.395], "charge_+3": {"change_in_formation_energy_meV": [394, 0, -393], "the_same_at_the_conduction_band_meV": [885, 0, -871], "mean_distance_from_Na_to_its_5_nearest_O_Å": [2.176, 2.189, 2.203], "mean_distance_from_N_to_its_2_nearest_O_Å": [1.358, 1.357, 1.356]}, "charge_0": {"change_in_formation_energy_meV": [130, 0, -129], "mean_distance_from_N_to_its_5_nearest_Mg_Å": [2.196, 2.209, 2.222], "mean_distance_from_Na_to_its_5_nearest_O_Å": [2.188, 2.201, 2.213]}, "charge_-1": {"change_in_formation_energy_meV": [134, 0, -133], "mean_distance_from_N_to_its_5_nearest_Mg_Å": [2.103, 2.114, 2.125], "mean_distance_from_Na_to_its_5_nearest_O_Å": [2.199, 2.212, 2.225]}, "(+3/0)_above_the_valence_band_eV": [0.699, 0.787, 0.875], "(0/-1)_above_the_valence_band_eV": [1.618, 1.614, 1.61]}, "biaxial_strain_on_(0 0 1)_unless_another_is_named": {"strain_%": [-2.0, -1.0, 0.0, 1.0, 2.0], "stress_GPa": [-7.76, -3.63, 0.0, 3.2, 6.02], "volume_change_per_unit_strain": 1.36, "band_gap_eV": [6.792, 6.671, 6.554, 6.392, 6.232], "rise_of_the_valence_top_beyond_its_mean_slope_meV": [51, 29, 0, 15, 28], "charge_+3": {"plane": ["(0 1 0)", "(0 1 0)", null, "(1 0 0)", "(1 0 0)"], "change_in_formation_energy_meV": [707, 371, 0, -367, -747], "the_same_at_the_conduction_band_meV": [1419, 721, 0, -854, -1714], "mean_distance_from_Na_to_its_5_nearest_O_Å": [2.18, 2.185, 2.189, 2.209, 2.228], "mean_distance_from_N_to_its_2_nearest_O_Å": [1.356, 1.357, 1.357, 1.357, 1.357]}, "charge_0": {"plane": ["(0 0 1)", "(0 0 1)", null, "(0 1 0)", "(0 1 0)"], "change_in_formation_energy_meV": [232, 115, 0, -122, -234], "mean_distance_from_N_to_its_5_nearest_Mg_Å": [2.193, 2.2, 2.209, 2.227, 2.244], "mean_distance_from_Na_to_its_5_nearest_O_Å": [2.183, 2.192, 2.201, 2.218, 2.236]}, "charge_-1": {"plane": ["(0 0 1)", "(0 0 1)", null, "(0 1 0)", "(0 1 0)"], "change_in_formation_energy_meV": [195, 92, 0, -137, -265], "mean_distance_from_N_to_its_5_nearest_Mg_Å": [2.097, 2.105, 2.114, 2.126, 2.139], "mean_distance_from_Na_to_its_5_nearest_O_Å": [2.194, 2.203, 2.212, 2.229, 2.246]}, "(+3/0)_above_the_valence_band_eV": [0.629, 0.702, 0.787, 0.869, 0.958], "(0/-1)_above_the_valence_band_eV": [1.577, 1.591, 1.614, 1.598, 1.583]}, "uniaxial_stress_along_[1 1 0]_unless_another_is_named": {"strain_%": [-1.0, 0.0, 1.0], "stress_GPa": [-3.36, 0.0, 3.15], "volume_change_per_unit_strain": 0.65, "band_gap_eV": [6.59, 6.554, 6.438], "rise_of_the_valence_top_beyond_its_mean_slope_meV": [33, 0, 45], "charge_+3": {"direction": ["[1 0 1]", null, "[1 -1 0]"], "change_in_formation_energy_meV": [197, 0, -106], "the_same_at_the_conduction_band_meV": [304, 0, -455], "mean_distance_from_Na_to_its_5_nearest_O_Å": [2.187, 2.189, 2.196], "mean_distance_from_N_to_its_2_nearest_O_Å": [1.357, 1.357, 1.355]}, "charge_0": {"direction": ["[1 0 -1]", null, "[1 0 1]"], "change_in_formation_energy_meV": [23, 0, -95], "mean_distance_from_N_to_its_5_nearest_Mg_Å": [2.201, 2.209, 2.217], "mean_distance_from_Na_to_its_5_nearest_O_Å": [2.193, 2.201, 2.209]}, "charge_-1": {"direction": ["[1 1 0]", null, "[1 0 -1]"], "change_in_formation_energy_meV": [20, 0, -105], "mean_distance_from_N_to_its_5_nearest_Mg_Å": [2.11, 2.114, 2.12], "mean_distance_from_Na_to_its_5_nearest_O_Å": [2.208, 2.212, 2.22]}, "(+3/0)_above_the_valence_band_eV": [0.729, 0.787, 0.791], "(0/-1)_above_the_valence_band_eV": [1.611, 1.614, 1.603]}}, "run_times": ["HSE06 relaxation and search for lower states of the perfect supercell, in the DFT code (160 atoms): 27 s on one H100.", "HSE06 relaxation and search for lower states, in the DFT code, 3 runs (160 atoms): 32 to 42 s each on one H100.", "HSE06 relaxations and searches for lower states under strain of the perfect supercell, in the DFT code (160 atoms): 40 s on one H100.", "HSE06 relaxations and searches for lower states under strain of the perfect supercell, in the DFT code, 7 runs (160 atoms): 38 to 85 s each on one H200.", "HSE06 relaxations and searches for lower states under strain, in the DFT code, 3 runs (160 atoms): 165 to 242 s each on one H100.", "DD-r²SCAN relaxation and search for lower states of the perfect supercell, in the DFT code (160 atoms): 33 s on one H200.", "DD-r²SCAN relaxation and search for lower states, in the DFT code, 3 runs (160 atoms): 37 to 54 s each on one H100.", "r²SCAN relaxation and search for lower states of the perfect supercell, in the DFT code (160 atoms): 104 s on 8 vCPUs (AMD EPYC).", "r²SCAN relaxation and search for lower states, in the DFT code, 3 runs (160 atoms): 230 to 367 s each on 8 vCPUs (AMD EPYC 9755)."]}